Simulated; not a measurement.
{"formula": "Rb4RhSbBr12", "space_group": "P4/mmm", "property": "magnetic ground state among collinear orders", "method": {"name": "r²SCAN+rVV10", "program": "dft", "known_error": "On oxides and halides that come out as metals without a U in our tests, it told rightly whether a magnet has a net moment or is an antiferromagnet in 25 of 44, and gave moments to 32 of 38 that have no magnetic order. Its competing phases and elements may have used any of our builds. Put on one zero, their energies agreed within 0.13 meV per atom in nine of ten, but about one magnetic run in fifty ended in another state."}, "notes": ["The moments are spins alone, and a site's is that within a sphere whose radius is about 0.4 of its atom's shortest bond.", "The values leave out spin–orbit coupling.", "This is the lowest state found from five collinear starts.", "Without a U, r²SCAN+rVV10 can turn an insulating oxide or halide with moments into a metal.", "r²SCAN+rVV10 can give a metal moments that are too large, or that the real one lacks, and can choose the wrong order."], "caution": "Some of these results are doubtful; see the notes after them.", "structure": {"cell": {"a": 7.373, "c": 10.443}, "sites": [["Rb", "4i", 0, 0.5, 0.2281], ["Rh", "1a", 0, 0, 0], ["Sb", "1d", 0.5, 0.5, 0.5], ["Br", "2g", 0, 0, 0.2395], ["Br", "2h", 0.5, 0.5, 0.2512], ["Br", "4j", 0.2394, 0.2394, 0], ["Br", "4k", 0.2512, 0.2512, 0.5]], "relaxed_in": "r²SCAN+rVV10", "starting_structure": "a guess, made by putting other elements into another crystal's structure, and relaxing or resizing it with learned potentials"}, "values": {"magnetic_order": "ferromagnetic", "kind_of_order_is_decided_in_this_method": false, "net_moment_μB_per_formula_unit": 0.12, "magnetisation_T": 0.002, "site_moments_μB": {"Rh": 0.08}, "spin_polarisation_at_fermi_level_percent": -42}, "ground_state": {"method": "r²SCAN+rVV10", "program": "dft", "energy_above_hull_meV_per_atom": 0}, "notes_on_the_results": {"notes": ["Its moments are too faint for the states to be ranked, so the kind of order isn't decided.", "The polarisation is averaged over about 0.1 eV, and is negative since it favours the minority spin.", "The ground state's Fermi level lies about 0.6 eV below a gap of about 1.1 eV, with 2 holes between them for every 18 atoms."]}}